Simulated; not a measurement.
{"formula": "Ni12Sn3Bi", "space_group": "P4/mmm", "property": "plasma frequency and Fermi velocity", "method": {"name": "r²SCAN", "program": "The DFT code and BoltzTraP2 26.3.1", "known_error": "In our tests on 28 metals, its plasma frequencies missed the measured ones by 13% in the median and were mostly too high, most of all in the magnets Fe and FeSn, at 1.7 and 2.6 times the measured."}, "notes": ["BoltzTraP2 interpolated the bands from 266 irreducible k-points. The sums over the Fermi surface are at 300 K, without spin–orbit coupling. The plasma frequency is Drude's, unscreened. All electrons are taken to have one mean free path λ, which isn't calculated. Correlations that make electrons heavier are left out."], "structure": {"cell": {"a": 3.713, "c": 14.838}, "sites": [["Ni", "1a", 0, 0, 0], ["Ni", "1b", 0, 0, 0.5], ["Ni", "2g", 0, 0, 0.2482], ["Ni", "4i", 0, 0.5, 0.1235], ["Ni", "4i", 0, 0.5, 0.3699], ["Sn", "1c", 0.5, 0.5, 0], ["Sn", "2h", 0.5, 0.5, 0.2457], ["Bi", "1d", 0.5, 0.5, 0.5]], "relaxed_in": "r²SCAN", "starting_structure": "a guess, made by putting other elements into a known structure and scaling its cell"}, "values": {"plasma_frequency_eV": 2.14, "rms_fermi_velocity_1e5_m_per_s": 3.01, "resistivity_times_mean_free_path_1e-16_ohm_m2": 33.8, "lowest_plasma_frequency_eV": 1.81, "highest_plasma_frequency_eV": 2.28, "resistivity_times_mean_free_path_along_best_axis_1e-16_ohm_m2": 29.1, "resistivity_times_mean_free_path_along_worst_axis_1e-16_ohm_m2": 50.0}, "ground_state": {"method": "r²SCAN", "program": "dft", "energy_above_hull_meV_per_atom": 57, "magnetic_order": "none"}, "notes_on_the_results": {"notes": ["The plasma frequency is 2.28 eV in the ab plane and 1.81 along c, with a root mean square of 2.14. On their own k-mesh, these sums have 0.25 states per eV and atom at the Fermi level.", "The resistivity times λ is 29.1 × 10⁻¹⁶ Ω m² in the ab plane and 50.0 along c, with a harmonic mean of 33.8."]}, "run_times": {"this_property": ["r²SCAN single point with band energies, 5 runs (16 atoms, 256 k-points): from 13 s (bands at 56 k-points) to 51 s (bands at 266 k-points) on 16 vCPUs (Intel Xeon), summing to 3.0 min.", "BoltzTraP2, band interpolation and Boltzmann transport, 3 runs (16 atoms, 15 bands): from 3 s (56 irreducible k-points) to 5 s (266 irreducible k-points) on 4 vCPUs (AMD EPYC), summing to 11 s.", "Together these used 48 vCPU-minutes."]}}